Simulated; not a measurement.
{"series": "On oxides, a metal atom takes 2 Cl and then 1 CH₃CN", "what_changes": "the surface", "about": "These values are gathered from the members' own records, and the series may have further members that aren't given here. A pair of members is compared in the methods that have both. The methods disagree on it if two put it in opposite orders, each by more than any stated margin, and it's otherwise too close to tell if one is within that margin. Signs are counted likewise. A percentage is null where the mean size is within the margin. Agreement between methods doesn't show that they're right.", "quantities": [{"quantity": "the energy to take up the last ligand, in eV", "methods_and_checks": ["A model of a step in thermal atomic layer etching. Materials and reagents are varied systematically, so this pair needn't be a known or workable etch. Each value is the energy of its equation's right side less the left, so a large positive one is a very unfavourable step. What isn't in square brackets is a gas. Each gas is the one written molecule, though some would condense or form dimers, as those of Al and Ga do strongly. Plane-wave PAW DFT, with no zero-point terms. Learned potentials proposed the structures, r²SCAN+rVV10 converged them, and any other method is a single point on those. RPBE has no dispersion term, so can put a state that dispersion binds, as it does a large adsorbed molecule, far too high. This sort of step hasn't been checked against measurements on surfaces. With two or more ligands on the atom, one search alone can miss a far lower form. "], "members": [{"member": "bare MgO(100)", "note": "[Mg with 2 Cl, 2 H] + CH₃CN → [Mg with 2 Cl and 1 CH₃CN, 2 H]. By DFT, the surface with 2 Cl and 1 CH₃CN on its Mg atom and 2 H on its O atoms is metastable by about 0.6 eV.", "r²SCAN+rVV10": -0.67, "HSE06-D3(BJ)": -0.65, "rev-vdW-DF2": -0.57, "RPBE": -0.12, "ωB97M-V": -0.64}, {"member": "bare wurtzite ZnO(10-10)", "note": "[Zn with 2 Cl, 2 H] + CH₃CN → [Zn with 2 Cl and 1 CH₃CN, 2 H]. With 2 Cl, a ligand is mainly bonded to a neighbouring Zn atom. With 2 Cl and 1 CH₃CN, the Zn atom has moved 7.0 Å from its site, and is already partly removed. By a learned potential, the surface with 2 Cl and 1 CH₃CN on its Zn atom and 2 H on its O atoms is metastable by about 0.5 eV.", "r²SCAN+rVV10": -0.81, "HSE06-D3(BJ)": -0.82, "rev-vdW-DF2": -0.77, "RPBE": -0.41, "ωB97M-V": -0.75}], "agreement": {"margin": 0.03, "all methods but RPBE": {"on_each_member's_sign": {"agree": 2, "disagree": 0}, "on_each_pair's_order": {"agree": 1, "disagree": 0}}, "all methods": {"on_each_member's_sign": {"agree": 2, "disagree": 0}, "on_each_pair's_order": {"agree": 1, "disagree": 0}}, "HSE06-D3(BJ) against r²SCAN+rVV10": {"on_each_member's_sign": {"agree": 2, "disagree": 0}, "on_each_pair's_order": {"agree": 1, "disagree": 0}, "mean_difference": 0.005, "mean_absolute_difference_as_percent_of_the_mean_size": 2.0, "mean_absolute_difference_in_changes_between_members_as_percent_of_their_mean_size": 21.4}, "rev-vdW-DF2 against r²SCAN+rVV10": {"on_each_member's_sign": {"agree": 2, "disagree": 0}, "on_each_pair's_order": {"agree": 1, "disagree": 0}, "mean_difference": 0.07, "mean_absolute_difference_as_percent_of_the_mean_size": 9.5, "mean_absolute_difference_in_changes_between_members_as_percent_of_their_mean_size": 42.9}, "ωB97M-V against r²SCAN+rVV10": {"on_each_member's_sign": {"agree": 2, "disagree": 0}, "on_each_pair's_order": {"agree": 1, "disagree": 0}, "mean_difference": 0.045, "mean_absolute_difference_as_percent_of_the_mean_size": 6.1, "mean_absolute_difference_in_changes_between_members_as_percent_of_their_mean_size": 21.4}, "RPBE against r²SCAN+rVV10": {"on_each_member's_sign": {"agree": 2, "disagree": 0}, "on_each_pair's_order": {"agree": 1, "disagree": 0}, "mean_difference": 0.475, "mean_absolute_difference_as_percent_of_the_mean_size": 64.2, "mean_absolute_difference_in_changes_between_members_as_percent_of_their_mean_size": 107.1}}}, {"quantity": "the energy for the atom to leave with its ligands, in eV", "methods_and_checks": ["A model of a step in thermal atomic layer etching. Materials and reagents are varied systematically, so this pair needn't be a known or workable etch. Each value is the energy of its equation's right side less the left, so a large positive one is a very unfavourable step. What isn't in square brackets is a gas. Each gas is the one written molecule, though some would condense or form dimers, as those of Al and Ga do strongly. Plane-wave PAW DFT, with no zero-point terms. Learned potentials proposed the structures, r²SCAN+rVV10 converged them, and any other method is a single point on those. RPBE has no dispersion term, so can put a state that dispersion binds, as it does a large adsorbed molecule, far too high. This sort of step hasn't been checked against measurements on surfaces. With two or more ligands on the atom, one search alone can miss a far lower form. "], "members": [{"member": "bare MgO(100)", "note": "[Mg with 2 Cl and 1 CH₃CN, 2 H] → [vacancy, 2 H] + MgCl₂(CH₃CN). By DFT, the surface with 2 Cl and 1 CH₃CN on its Mg atom and 2 H on its O atoms is metastable by about 0.6 eV.", "r²SCAN+rVV10": 2.97, "HSE06-D3(BJ)": 3.39, "rev-vdW-DF2": 2.56, "RPBE": 1.39, "ωB97M-V": 2.9}, {"member": "bare wurtzite ZnO(10-10)", "note": "[Zn with 2 Cl and 1 CH₃CN, 2 H] → [vacancy, 2 H] + ZnCl₂(CH₃CN). With 2 Cl and 1 CH₃CN, the Zn atom has moved 7.0 Å from its site, and is already partly removed. By a learned potential, the surface with 2 Cl and 1 CH₃CN on its Zn atom and 2 H on its O atoms is metastable by about 0.5 eV.", "r²SCAN+rVV10": 3.25, "HSE06-D3(BJ)": 3.28, "rev-vdW-DF2": 2.78, "RPBE": 1.51, "ωB97M-V": 3.2}], "agreement": {"margin": 0.03, "all methods but RPBE": {"on_each_member's_sign": {"agree": 2, "disagree": 0}, "on_each_pair's_order": {"agree": 0, "disagree": 1}}, "all methods": {"on_each_member's_sign": {"agree": 2, "disagree": 0}, "on_each_pair's_order": {"agree": 0, "disagree": 1}}, "HSE06-D3(BJ) against r²SCAN+rVV10": {"on_each_member's_sign": {"agree": 2, "disagree": 0}, "on_each_pair's_order": {"agree": 0, "disagree": 1}, "mean_difference": 0.225, "mean_absolute_difference_as_percent_of_the_mean_size": 7.2, "mean_absolute_difference_in_changes_between_members_as_percent_of_their_mean_size": 139.3}, "rev-vdW-DF2 against r²SCAN+rVV10": {"on_each_member's_sign": {"agree": 2, "disagree": 0}, "on_each_pair's_order": {"agree": 1, "disagree": 0}, "mean_difference": -0.44, "mean_absolute_difference_as_percent_of_the_mean_size": 14.1, "mean_absolute_difference_in_changes_between_members_as_percent_of_their_mean_size": 21.4}, "ωB97M-V against r²SCAN+rVV10": {"on_each_member's_sign": {"agree": 2, "disagree": 0}, "on_each_pair's_order": {"agree": 1, "disagree": 0}, "mean_difference": -0.06, "mean_absolute_difference_as_percent_of_the_mean_size": 1.9, "mean_absolute_difference_in_changes_between_members_as_percent_of_their_mean_size": 7.1}, "RPBE against r²SCAN+rVV10": {"on_each_member's_sign": {"agree": 2, "disagree": 0}, "on_each_pair's_order": {"agree": 1, "disagree": 0}, "mean_difference": -1.66, "mean_absolute_difference_as_percent_of_the_mean_size": 53.4, "mean_absolute_difference_in_changes_between_members_as_percent_of_their_mean_size": 57.1}}}, {"quantity": "the energy of the whole removal from this site, in eV", "methods_and_checks": ["A model of a step in thermal atomic layer etching. Materials and reagents are varied systematically, so this pair needn't be a known or workable etch. Each value is the energy of its equation's right side less the left, so a large positive one is a very unfavourable step. What isn't in square brackets is a gas. Each gas is the one written molecule, though some would condense or form dimers, as those of Al and Ga do strongly. Plane-wave PAW DFT, with no zero-point terms. Learned potentials proposed the structures, r²SCAN+rVV10 converged them, and any other method is a single point on those. RPBE has no dispersion term, so can put a state that dispersion binds, as it does a large adsorbed molecule, far too high. This sort of step hasn't been checked against measurements on surfaces. With two or more ligands on the atom, one search alone can miss a far lower form. "], "members": [{"member": "bare MgO(100)", "note": "[surface] + 2 HCl + CH₃CN → [vacancy, 2 H] + MgCl₂(CH₃CN).", "r²SCAN+rVV10": -0.08, "HSE06-D3(BJ)": 0.18, "rev-vdW-DF2": 0.01, "RPBE": -0.08, "ωB97M-V": 0.0}, {"member": "bare wurtzite ZnO(10-10)", "note": "[surface] + 2 HCl + CH₃CN → [vacancy, 2 H] + ZnCl₂(CH₃CN).", "r²SCAN+rVV10": -1.8, "HSE06-D3(BJ)": -1.81, "rev-vdW-DF2": -1.77, "RPBE": -1.96, "ωB97M-V": -1.85}], "agreement": {"margin": 0.03, "all methods but RPBE": {"on_each_member's_sign": {"agree": 1, "disagree": 1}, "on_each_pair's_order": {"agree": 1, "disagree": 0}}, "all methods": {"on_each_member's_sign": {"agree": 1, "disagree": 1}, "on_each_pair's_order": {"agree": 1, "disagree": 0}}, "HSE06-D3(BJ) against r²SCAN+rVV10": {"on_each_member's_sign": {"agree": 1, "disagree": 1}, "on_each_pair's_order": {"agree": 1, "disagree": 0}, "mean_difference": 0.125, "mean_absolute_difference_as_percent_of_the_mean_size": 14.4, "mean_absolute_difference_in_changes_between_members_as_percent_of_their_mean_size": 15.7}, "rev-vdW-DF2 against r²SCAN+rVV10": {"on_each_member's_sign": {"agree": 1, "disagree": 0, "too_close_to_tell": 1}, "on_each_pair's_order": {"agree": 1, "disagree": 0}, "mean_difference": 0.06, "mean_absolute_difference_as_percent_of_the_mean_size": 6.4, "mean_absolute_difference_in_changes_between_members_as_percent_of_their_mean_size": 3.5}, "ωB97M-V against r²SCAN+rVV10": {"on_each_member's_sign": {"agree": 1, "disagree": 0, "too_close_to_tell": 1}, "on_each_pair's_order": {"agree": 1, "disagree": 0}, "mean_difference": 0.015, "mean_absolute_difference_as_percent_of_the_mean_size": 6.9, "mean_absolute_difference_in_changes_between_members_as_percent_of_their_mean_size": 7.6}, "RPBE against r²SCAN+rVV10": {"on_each_member's_sign": {"agree": 2, "disagree": 0}, "on_each_pair's_order": {"agree": 1, "disagree": 0}, "mean_difference": -0.08, "mean_absolute_difference_as_percent_of_the_mean_size": 8.5, "mean_absolute_difference_in_changes_between_members_as_percent_of_their_mean_size": 9.3}}}, {"quantity": "the energy of the whole removal from the bulk crystal, in eV", "methods_and_checks": ["A model of a step in thermal atomic layer etching. Materials and reagents are varied systematically, so this pair needn't be a known or workable etch. Each value is the energy of its equation's right side less the left, so a large positive one is a very unfavourable step. What isn't in square brackets is a gas. Each gas is the one written molecule, though some would condense or form dimers, as those of Al and Ga do strongly. Plane-wave PAW DFT, with no zero-point terms. Learned potentials proposed the structures, r²SCAN+rVV10 converged them, and any other method is a single point on those. RPBE has no dispersion term, so can put a state that dispersion binds, as it does a large adsorbed molecule, far too high. This sort of step hasn't been checked against measurements on surfaces. With two or more ligands on the atom, one search alone can miss a far lower form. "], "members": [{"member": "bare MgO(100)", "note": "[Mg's share of the crystal] + 2 HCl + CH₃CN → MgCl₂(CH₃CN) + H₂O. It doesn't depend on the face.", "r²SCAN+rVV10": 0.37, "HSE06-D3(BJ)": 0.54, "rev-vdW-DF2": 0.27, "RPBE": -0.29, "ωB97M-V": 0.39}, {"member": "bare wurtzite ZnO(10-10)", "note": "[Zn's share of the crystal] + 2 HCl + CH₃CN → ZnCl₂(CH₃CN) + H₂O. It doesn't depend on the face.", "r²SCAN+rVV10": -0.56, "HSE06-D3(BJ)": -0.65, "rev-vdW-DF2": -0.66, "RPBE": -1.2, "ωB97M-V": -0.6}], "agreement": {"margin": 0.03, "all methods but RPBE": {"on_each_member's_sign": {"agree": 2, "disagree": 0}, "on_each_pair's_order": {"agree": 1, "disagree": 0}}, "all methods": {"on_each_member's_sign": {"agree": 1, "disagree": 1}, "on_each_pair's_order": {"agree": 1, "disagree": 0}}, "HSE06-D3(BJ) against r²SCAN+rVV10": {"on_each_member's_sign": {"agree": 2, "disagree": 0}, "on_each_pair's_order": {"agree": 1, "disagree": 0}, "mean_difference": 0.04, "mean_absolute_difference_as_percent_of_the_mean_size": 28.0, "mean_absolute_difference_in_changes_between_members_as_percent_of_their_mean_size": 28.0}, "rev-vdW-DF2 against r²SCAN+rVV10": {"on_each_member's_sign": {"agree": 2, "disagree": 0}, "on_each_pair's_order": {"agree": 1, "disagree": 0}, "mean_difference": -0.1, "mean_absolute_difference_as_percent_of_the_mean_size": 21.5, "mean_absolute_difference_in_changes_between_members_as_percent_of_their_mean_size": 0.0}, "ωB97M-V against r²SCAN+rVV10": {"on_each_member's_sign": {"agree": 2, "disagree": 0}, "on_each_pair's_order": {"agree": 1, "disagree": 0}, "mean_difference": -0.01, "mean_absolute_difference_as_percent_of_the_mean_size": 6.5, "mean_absolute_difference_in_changes_between_members_as_percent_of_their_mean_size": 6.5}, "RPBE against r²SCAN+rVV10": {"on_each_member's_sign": {"agree": 1, "disagree": 1}, "on_each_pair's_order": {"agree": 1, "disagree": 0}, "mean_difference": -0.65, "mean_absolute_difference_as_percent_of_the_mean_size": 139.8, "mean_absolute_difference_in_changes_between_members_as_percent_of_their_mean_size": 2.2}}}]}